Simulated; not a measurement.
{"title": "Electromigration barriers: the Si antisite with a vacancy in RhSi", "crystal": {"formula": "RhSi", "structure": "MnP type", "space group": "Pnma (62)", "r²SCAN conventional cell's edges in Å, and its angles": [5.544, 3.09, 6.379, 90.0, 90.0, 90.0]}, "method": "Plane-wave PAW DFT in our DFT code, in a periodic cell of 96 sites, at the perfect crystal's lattice at 0 K, with no spin–orbit coupling or zero-point energy. The learned potential PET-MAD proposed the starting structures, and gives none of the values. Structures and vibrations are r²SCAN's, without spin, with 0.25 eV of Gaussian smearing and k-points about 0.22 Å⁻¹ apart. Energies are single points on an interpolated mesh that is three times as fine, extrapolated from 0.15 eV of smearing to none, each with a search for lower electronic and magnetic states at 0.34 Å⁻¹. PBEsol and RPBE take those structures, scaled to their own volumes of the crystal. The smooth cutoff's middle is 450 eV in r²SCAN and 360 eV in the others. Each energy is corrected to zero pressure, by r²SCAN's stress and bulk modulus. The vibrations of form 2, the saddle of hop 11 and the saddle of hop 14 were run separately, in 43 minutes on an H100, and aren't among its listed runs.", "lab_check": "This method missed its lab check. The main method differed from the measured values of 12 energies of vacancies' formation and migration by 12% on average; 5 elements' activation energies of self-diffusion by 3% on average; 5 elements' diffusion coefficients at high temperatures by a factor of 6.9 on average (all too low); 7 tracers' activation energies in compounds by 27% on average (5 too high); and 4 tracers' diffusion coefficients in compounds by a factor of 110 on average (all too low). Those are in Al, Co, Cu, Mo, MoSi2, Ni2Si, Ni3Al, NiAl, TiAl and W, and we found no firm value for Ru, Rh or Ir. Only the compounds' tracers were outside our limits. Compounds were taken as exactly stoichiometric, though a slight excess of one element can move their energies by more than these misses.", "our_tests": "In r²SCAN, in five or six crystals of high symmetry, cells of over twice the size moved 24 single defects' formation energies by 2% on average (0.13 eV at most), and 10 vacancies' barriers by 2% (0.08 eV). One of those cells' 9 searches for an interstitial missed its lowest form, by 0.2 eV. Denser k-points moved such energies by under 1% on average, and prefactors by up to threefold. A second search, on another potential, repeated 20 of 20 defects' barriers, and VASP's single points differed on 13 by under 1% on average (0.04 eV at most). A search can still miss a lower form or route. ", "about": "As this defect travels it carries 2 Rh atoms the other way and 1 Si atom with it. A migration barrier is the highest saddle of the lowest route found on which the defect advances without end, over the lowest form that has the same atoms, which needn't lie on that route. How much it carries depends on its number too, so the activation energy adds its formation energy, with atoms taken from or given to the bulk. That is an effective energy at 300 °C, with the chemical potentials that the bulk's single defects set at the exact composition. Rates are from classical harmonic transition-state theory, with the forms in equilibrium with each other, and are poor for barriers under about 0.15 eV. All methods use r²SCAN's vibrations of all the free atoms, in which any mode under 1.0 THz counts as that, but for a saddle's unstable one. Diffusion is that of a walk on the listed hops. A hop with no prefactor of its own takes that of r²SCAN's limiting one, and a form with no vibrations of its own takes the entropy of r²SCAN's lowest. The walk's count of parallel paths can be threefold off. The temperatures stand for a working chip, an accelerated test and the hottest step in making its wiring, at zero pressure. The current's force isn't calculated here. Lengths are in Å, volumes in Å³, charges in e and moments in μB. Bader charges are rough, and are left out where the program found their basins unstable.", "search": {"about": "The potential tried hops of near atoms of either element into an empty site, and of two in a chain where one alone fell back. The defect had to stay within about 5 Å across, with at most three further misplaced atoms or empty sites. It sought no saddle over 7 eV. r²SCAN screened the likely hops by single points, and refined the lowest routes by climbing-image elastic bands.", "on the potential": {"forms": 250, "elastic bands": 982}, "in r²SCAN": {"single points": 44, "relaxations": 19, "elastic bands": 25}}, "effective formation energy of its lowest form, eV": {"r²SCAN": 4.6, "PBEsol": 4.75, "RPBE": 4.18, "spread": "0.57 eV, or 13% of their mean size"}, "binding energy of form 1 against its parts far apart (Rh vacancy and Si on Rh's site), in eV, positive if bound": {"r²SCAN": 0.54, "PBEsol": 0.47, "RPBE": 0.46}, "supercell": [[0.0, -9.2694, 6.3786], [0.0, 9.2694, 6.3786], [-11.0889, 0.0, -6.3786]], "perfect crystal, in r²SCAN": {"Si": {"mean Bader charge": 0.81, "mean Bader volume": 10.78}, "Rh": {"mean Bader charge": -0.81, "mean Bader volume": 16.6}}, "forms, with energies over each method's lowest": [{"form": 1, "energy, eV": {"r²SCAN": 0.0, "PBEsol": 0.0, "RPBE": 0.0}, "in r²SCAN": {"parts": [{"part": "Rh vacancy", "neighbours": {"Si": "1 at 2.08, 3 at 2.35 to 2.37, 1 at 2.42, 1 at 2.46", "Rh": "2 at 2.84, 1 at 2.96, 1 at 2.97"}, "neighbours in the perfect cell": {"Si": "3 at 2.41, 1 at 2.47, 2 at 2.51", "Rh": "2 at 2.84, 2 at 3.01"}, "neighbours' mean Bader charges": {"Si": 0.7, "Rh": -0.91}}, {"part": "Si on Rh's site", "neighbours": {"Si": "1 at 2.46, 1 at 2.52, 1 at 2.58, 1 at 2.59, 1 at 2.73, 1 at 2.84", "Rh": "1 at 2.61, 1 at 2.66, 1 at 2.76, 1 at 2.80, 1 at 2.99"}, "Bader charge": 0.27, "Bader volume": 13.5}], "the parts' distances from each other, from an antisite's lattice site": [4.1], "structure": {"elements, in order": "Si49Rh46", "positions": [[-1.7334, -2.3112, 6.012], [-3.7788, -0.7786, 0.2466], [-4.6393, -2.3246, 3.6507], [-0.9266, -0.6192, 2.8536], [-1.8444, 7.1902, 5.7924], [-3.7979, -0.7788, 6.7409], [-4.5005, 6.9858, 3.5773], [-1.0608, -0.7798, 9.2589], [-1.7486, 0.7567, 5.9906], [-3.7883, 2.3256, 0.3628], [-4.5227, 0.793, 3.5339], [-1.0204, 2.3597, 2.8167], [-1.7104, 0.7333, -0.4083], [-3.7946, 2.2671, 6.7329], [-4.4707, -8.5529, 3.5916], [-1.015, 2.2565, 9.2053], [-1.7401, 3.8709, 6.0031], [-3.8082, -3.8453, 6.7428], [-4.5361, 3.8695, 3.5455], [-1.0227, -3.8279, 9.2219], [-1.757, -5.3905, 5.9917], [-3.8305, 5.2993, 6.7121], [-4.5222, -5.4391, 3.565], [-0.9706, -3.9817, 2.8305], [-7.3106, 3.8542, -0.3574], [-9.3315, -3.8566, 0.3671], [-10.0723, 3.893, -2.8104], [-6.5616, -3.889, 2.8191], [-7.3173, -2.3128, 6.0149], [-9.3256, -0.78, 0.3609], [-10.0562, -2.3045, 3.5566], [-6.5526, -0.7567, 2.8127], [-7.3051, 0.7664, -0.3656], [-9.3307, -6.9275, 0.3614], [-10.0401, 0.8136, -2.8116], [-6.5472, -6.9841, 2.8417], [-7.3013, 0.7868, 6.0244], [-9.3376, 2.3025, 0.3661], [-10.0578, 0.7633, 3.5464], [-6.5623, 2.3236, 2.8108], [-7.2971, -5.4025, -0.3681], [-9.3737, 5.4074, 0.3757], [-10.0515, 3.8387, 3.5555], [-6.5712, 5.4224, 2.8195], [-7.2905, -2.3195, -0.3526], [-9.3364, -0.7573, 6.7616], [-10.1079, -2.3195, -2.8257], [-6.5714, 8.4973, 2.8295], [-2.7156, -2.229, 2.1131], [-2.782, -0.8471, 4.3825], [-5.3938, -2.3273, 1.3007], [-0.0229, -0.76, 5.0922], [-2.7617, -2.2954, 8.3119], [-5.5542, -2.3091, 7.6519], [-0.0214, -0.7595, 11.4924], [-2.7638, 0.7539, 1.87], [-2.7776, 2.3204, 4.4722], [-5.5298, 0.7735, 1.2899], [-0.0066, 2.3317, 5.0818], [-2.7571, 0.7217, 8.3104], [-2.7674, -6.984, 4.4932], [-5.5327, 0.7607, 7.671], [-0.0019, -6.9592, 5.0754], [-2.7692, 3.8961, 1.8837], [-2.792, 5.4295, 4.5077], [-5.5414, 3.8784, 1.2905], [-0.0246, 5.4454, 5.1066], [-2.768, 3.812, 8.2736], [-2.7859, -3.7822, 4.3877], [-5.5311, -5.4362, 1.3022], [-0.0206, -3.8745, 5.0852], [-8.3046, -5.3996, 1.9007], [-8.3235, -3.8535, 4.4825], [-11.0859, -5.3675, 1.2935], [-5.5539, -3.9218, 5.1001], [-8.264, -2.3201, 1.908], [-8.3128, -0.7645, 4.4767], [-11.0676, -2.3035, 1.2868], [-5.5454, -0.716, 5.0951], [-8.306, -8.4821, 1.9032], [-8.3186, 2.3209, -1.8952], [-11.0687, 0.8393, -5.108], [-5.5427, 2.2846, -1.2848], [-8.3029, 0.7618, 1.8928], [-8.3178, 2.3179, 4.475], [-11.08, 0.7333, 1.287], [-5.5486, 2.3281, 5.0815], [-8.3178, 3.8663, 1.8939], [-8.3379, -3.8523, -1.9026], [-11.0924, 3.8076, 1.2768], [-5.5689, 5.4188, 5.0909], [-8.371, 6.9492, 1.8952], [-8.3494, -0.7853, -1.9063], [-11.3122, 6.9727, 1.3376], [-5.559, -0.7766, -1.2883]]}}}, {"form": 2, "energy, eV": {"r²SCAN": 0.08, "PBEsol": 0.12, "RPBE": 0.08}, "in r²SCAN": {"parts": ["Rh vacancy", "Si on Rh's site"], "the parts' distances from each other, from an antisite's lattice site": [2.84], "its vibrations' entropy over form 1's, with thermal expansion, in k": -0.4, "its share of these defects at 300 °C": 0.06}}, {"form": 3, "energy, eV": {"r²SCAN": 0.22, "PBEsol": 0.16, "RPBE": 0.17}, "in r²SCAN": {"parts": ["Rh vacancy", "Si on Rh's site"], "the parts' distances from each other, from an antisite's lattice site": [4.51]}}, {"form": 4, "energy, eV": {"r²SCAN": 0.25, "PBEsol": 0.23, "RPBE": 0.21}, "in r²SCAN": {"parts": ["Rh vacancy", "Si on Rh's site"], "the parts' distances from each other, from an antisite's lattice site": [2.84]}}, {"form": 5, "energy, eV": {"r²SCAN": 0.52, "PBEsol": 0.47, "RPBE": 0.43}, "in r²SCAN": {"parts": ["Rh vacancy", "Si on Rh's site"], "the parts' distances from each other, from an antisite's lattice site": [3.09]}}, {"form": 6, "energy, eV": {"r²SCAN": 0.57, "PBEsol": 0.52, "RPBE": 0.48}, "in r²SCAN": {"parts": ["Rh vacancy", "Si on Rh's site"], "the parts' distances from each other, from an antisite's lattice site": [3.01]}}, {"form": 7, "energy, eV": {"r²SCAN": 1.73, "PBEsol": 1.77, "RPBE": 1.61}, "in r²SCAN": {"parts": ["Rh vacancy", "Si on Rh's site"], "the parts' distances from each other, from an antisite's lattice site": [2.84], "other atoms far off any site, with that distance": [["Si", 1.43], ["Si", 1.04]]}}, {"form": 8, "energy, eV": {"r²SCAN": 1.96, "PBEsol": 2.06, "RPBE": 1.78}, "in r²SCAN": {"parts": ["Rh vacancy", "Rh vacancy", "Si on Rh's site", {"part": "Rh interstitial", "neighbours": {"Si": "2 at 2.25, 1 at 2.28, 1 at 2.33, 1 at 2.39", "Rh": "1 at 2.70"}}], "the parts' distances from each other, from an antisite's lattice site": [4.2, 3.09, 2.36, 2.84, 2.21, 1.88], "other atoms far off any site, with that distance": [["Si", 0.61]]}}, {"form": 9, "energy, eV": {"r²SCAN": 1.96, "PBEsol": 2.02, "RPBE": 1.78}, "in r²SCAN": {"parts": ["Rh vacancy", "Rh vacancy", "Si on Rh's site", {"part": "Rh interstitial", "neighbours": {"Si": "1 at 2.27, 2 at 2.35, 2 at 2.37", "Rh": "2 at 2.76"}}], "dumbbell": "Rh and Si share Si's site, 2.27 Å apart.", "the parts' distances from each other, from an antisite's lattice site": [4.49, 3.01, 2.49, 2.84, 2.07, 2.01], "other atoms far off any site, with that distance": [["Si", 1.33]]}}, {"form": 10, "energy, eV": {"r²SCAN": 2.03, "PBEsol": 2.16, "RPBE": 1.86}, "in r²SCAN": {"parts": ["Rh vacancy", "Rh vacancy", "Si on Rh's site", {"part": "Rh interstitial", "neighbours": {"Si": "1 at 2.27, 1 at 2.32, 1 at 2.34, 2 at 2.36", "Rh": "1 at 2.67, 1 at 2.71"}}], "the parts' distances from each other, from an antisite's lattice site": [4.2, 2.84, 2.05, 3.09, 2.46, 2.04], "other atoms far off any site, with that distance": [["Si", 0.73]]}}, {"form": 11, "energy, eV": {"r²SCAN": 2.43, "PBEsol": 2.46, "RPBE": 2.17}, "in r²SCAN": {"parts": ["Rh vacancy", "Si on Rh's site"], "the parts' distances from each other, from an antisite's lattice site": [3.01], "other atoms far off any site, with that distance": [["Rh", 1.89]]}}, {"form": 12, "energy, eV": {"r²SCAN": 2.72, "PBEsol": 2.78, "RPBE": 2.49}, "in r²SCAN": {"parts": ["Rh vacancy", "Rh vacancy", "Si on Rh's site", {"part": "Rh interstitial", "neighbours": {"Si": "1 at 2.17, 1 at 2.23, 1 at 2.30, 1 at 2.41, 1 at 2.48", "Rh": "1 at 2.61, 1 at 2.72, 1 at 2.78"}}], "the parts' distances from each other, from an antisite's lattice site": [4.51, 3.01, 2.1, 2.84, 2.75, 2.11]}}], "hops, with energies likewise": [{"hop": 1, "from form": 2, "to form": 4, "moves": ["Si goes 3.05 Å, from Rh's site to Rh's site"], "saddle, eV": {"r²SCAN": 1.2, "PBEsol": 1.26, "RPBE": 1.05}}, {"hop": 2, "from form": 6, "to form": 6, "moves": ["Si goes 2.69 Å along about ⟨01-1⟩, from Rh's site to Rh's site"], "saddle, eV": {"r²SCAN": 1.58, "PBEsol": 1.51, "RPBE": 1.4}}, {"hop": 3, "from form": 7, "to form": 4, "moves": ["Si goes 1.48 Å, from off the sites to Si's site", "Si goes 1.03 Å, from off the sites to Rh's site"], "saddle, eV": {"r²SCAN": 1.86, "PBEsol": 1.85, "RPBE": 1.7}}, {"hop": 4, "from form": 5, "to form": 8, "moves": ["Rh goes 2.08 Å, from Rh's site to off the sites"], "saddle, eV": {"r²SCAN": 2.4, "PBEsol": 2.39, "RPBE": 2.16}}, {"hop": 5, "from form": 7, "to form": 7, "moves": ["Si goes 1.76 Å, from off the sites to Si's site", "Si goes 1.76 Å, from Si's site to off the sites"], "saddle, eV": {"r²SCAN": 2.41, "PBEsol": 2.43, "RPBE": 2.25}}, {"hop": 6, "from form": 5, "to form": 10, "moves": ["Rh goes 1.97 Å along about ⟨121⟩, from Rh's site to off the sites"], "saddle, eV": {"r²SCAN": 2.51, "PBEsol": 2.52, "RPBE": 2.25}}, {"hop": 7, "from form": 6, "to form": 9, "moves": ["Rh goes 2.04 Å along about ⟨12-1⟩, from Rh's site to off the sites", "Si goes 1.27 Å along about ⟨21-2⟩, from Si's site to off the sites"], "saddle, eV": {"r²SCAN": 2.49, "PBEsol": 2.46, "RPBE": 2.25}}, {"hop": 8, "from form": 6, "to form": 11, "moves": ["Rh goes 1.82 Å, from Rh's site to off the sites"], "saddle, eV": {"r²SCAN": 2.71, "PBEsol": 2.68, "RPBE": 2.37}, "r²SCAN Vineyard prefactor from form 1, THz": 140.0}, {"hop": 9, "from form": 2, "to form": 9, "moves": ["Rh goes 2.4 Å along about ⟨2-12⟩, from Rh's site to off the sites", "Si goes 1.33 Å along about ⟨2-12⟩, from Si's site to off the sites"], "saddle, eV": {"r²SCAN": 2.68, "PBEsol": 2.73, "RPBE": 2.45}, "r²SCAN Vineyard prefactor from form 1, THz": 0.75}, {"hop": 10, "from form": 5, "to form": 6, "moves": ["Rh goes 2.78 Å along about ⟨01-1⟩, from Rh's site to Rh's site"], "saddle, eV": {"r²SCAN": 2.81, "PBEsol": 2.81, "RPBE": 2.5}, "r²SCAN Vineyard prefactor from form 1, THz": 40.0}, {"hop": 11, "from form": 2, "to form": 10, "moves": ["Rh goes 2.47 Å, from Rh's site to off the sites"], "saddle, eV": {"r²SCAN": 2.82, "PBEsol": 2.91, "RPBE": 2.57}, "r²SCAN Vineyard prefactor from form 1, THz": 1.8}, {"hop": 12, "from form": 4, "to form": 12, "moves": ["Rh goes 2.01 Å, from Rh's site to off the sites"], "saddle, eV": {"r²SCAN": 2.8, "PBEsol": 2.9, "RPBE": 2.56}}, {"hop": 13, "from form": 4, "to form": 8, "moves": ["Rh goes 2.33 Å, from Rh's site to off the sites"], "saddle, eV": {"r²SCAN": 2.79, "PBEsol": 2.84, "RPBE": 2.55}, "r²SCAN Vineyard prefactor from form 1, THz": 1.0}, {"hop": 14, "from form": 6, "to form": 12, "moves": ["Rh goes 2.65 Å, from Rh's site to off the sites", "Si swings aside and back"], "saddle, eV": {"r²SCAN": 3.04, "PBEsol": 3.13, "RPBE": 2.78}, "r²SCAN Vineyard prefactor from form 1, THz": 4.7}], "directions": {"along a": {"the hops in one period of r²SCAN's route, each in some orientation and sense": [10, 7, 9, 1, 13, 4, 10, 7, 9, 1, 13, 4], "limiting hop": {"r²SCAN": 10, "PBEsol": 13, "RPBE": 13}, "migration barrier, eV": {"r²SCAN": 2.81, "PBEsol": 2.84, "RPBE": 2.55, "spread": "0.29 eV, or 10% of their mean size"}, "form 1 isn't on this route, whose barrier from its own lowest form is, in eV": {"r²SCAN": 2.72, "PBEsol": 2.72, "RPBE": 2.47}, "activation energy, with its formation, eV": {"r²SCAN": 7.41, "PBEsol": 7.58, "RPBE": 6.72, "spread": "0.86 eV, or 12% of their mean size"}, "r²SCAN migration volume": 5.8, "rates": {"r²SCAN unstable mode, i THz": 2.8, "r²SCAN Vineyard prefactor from form 1, in the fixed cell, THz": 40.0, "prefactor with thermal expansion, as used, THz": 470.0, "prefactor in a method with another limiting hop or lowest form, from r²SCAN's vibrations of those, with thermal expansion, as used, THz": {"PBEsol": 49.0, "RPBE": 49.0}, "log10 of the passages over one such saddle each way, per second, over the number of defects in the lowest form": {"100 °C": {"r²SCAN": -23.2, "PBEsol": -24.6, "RPBE": -20.7, "spread": 3.9}, "300 °C": {"r²SCAN": -10.0, "PBEsol": -11.2, "RPBE": -8.7, "spread": 2.5}, "400 °C": {"r²SCAN": -6.3, "PBEsol": -7.5, "RPBE": -5.4, "spread": 2.1}}}, "log10 of the defect's own diffusion coefficient at 300 °C, in cm²/s": {"r²SCAN": -26.0, "PBEsol": -26.5, "RPBE": -23.9}, "limiting saddle, in r²SCAN": {"moving atoms": [{"element": "Rh", "off the straight line": 0.79, "neighbours": {"Si": "1 at 2.27, 2 at 2.33, 1 at 2.35, 1 at 2.74"}, "Bader charge": -1.09, "Bader volume": 19.6}], "structure": {"elements, in order": "Si49Rh46", "positions": [[-1.7528, -2.2392, 5.9374], [-3.7482, -0.4715, 0.5137], [-4.751, -2.4254, 3.7648], [-0.9177, -0.681, 2.7989], [-1.6915, 6.9375, 5.8977], [-3.8667, -0.7662, 6.7745], [-4.5063, 6.9867, 3.5584], [-1.0136, -0.7704, 9.2223], [-1.7571, 0.7493, 5.9439], [-3.7448, 2.2229, 0.3983], [-4.5971, 1.0151, 3.5505], [-1.0751, 2.2886, 2.7551], [-1.7498, 0.797, -0.2843], [-3.7892, 2.3211, 6.7508], [-4.5111, -8.5067, 3.5575], [-1.0074, 2.2955, 9.2089], [-1.7315, 3.8618, 5.9909], [-3.7914, -3.8592, 6.7217], [-4.5145, 3.896, 3.5309], [-1.0029, -3.8639, 9.1801], [-1.7523, -5.4136, 5.975], [-3.8095, 5.4058, 6.6844], [-4.502, -5.4579, 3.5536], [-0.8639, -4.0036, 2.8878], [-7.3157, 3.8123, -0.3399], [-9.3326, -3.8315, 0.3935], [-10.0865, 3.8359, -2.8465], [-6.5761, -3.8583, 2.7993], [-7.2879, -2.3206, 5.9826], [-9.3362, -0.7593, 0.3692], [-10.0597, -2.319, 3.5732], [-6.5991, -0.692, 2.8541], [-7.3124, 0.7704, -0.3564], [-9.318, -6.9389, 0.3774], [-10.0527, 0.7925, -2.8403], [-6.5546, -6.9481, 2.839], [-7.3006, 0.8091, 6.0369], [-9.3556, 2.2995, 0.3528], [-10.0782, 0.7807, 3.5658], [-6.6085, 2.3676, 2.8509], [-7.3065, -5.357, -0.3357], [-9.3189, 5.3994, 0.3635], [-10.0275, 3.8435, 3.5975], [-6.5751, 5.4126, 2.8215], [-7.263, -2.2841, -0.3137], [-9.3057, -0.7696, 6.7559], [-10.0715, -2.2827, -2.8113], [-6.5536, 8.4956, 2.8371], [-2.5222, -2.6095, 1.8488], [-3.2319, -0.8409, 3.1839], [-5.4652, -2.1754, 1.3932], [-0.0597, -0.74, 5.1126], [-2.7695, -2.3078, 8.2262], [-2.7516, 8.5145, 4.5156], [-5.5463, -2.3283, 7.6479], [0.0205, -0.7666, 11.4849], [-2.7866, 2.3452, 4.4264], [-5.5528, 0.8402, 1.3097], [-0.0252, 2.2965, 5.0681], [-2.7672, 0.7511, 8.2222], [-2.764, -6.9787, 4.4353], [-5.5288, 0.7844, 7.6849], [0.0042, -6.9513, 5.0974], [-2.7571, 3.8812, 1.8509], [-2.7786, 5.4099, 4.4375], [-5.5312, 3.8362, 1.3162], [0.0062, 5.3772, 5.0918], [-2.7345, 3.9155, 8.2626], [-2.7756, -3.8163, 4.4096], [-5.516, -5.3844, 1.3167], [-0.0125, -3.8277, 5.1048], [-8.3007, -5.3943, 1.9062], [-8.318, -3.8998, 4.4816], [-11.0756, -5.4055, 1.2738], [-5.5641, -4.0277, 5.1484], [-8.3022, -2.2754, 1.9269], [-8.3139, -0.7432, 4.5001], [-11.0881, -2.3009, 1.2869], [-5.5153, -0.6298, 5.0739], [-8.2772, -8.4942, 1.9144], [-8.3309, 2.3012, -1.9013], [-11.0573, 0.8056, -5.1135], [-5.5478, 2.2831, -1.2736], [-8.3377, 0.7907, 1.9193], [-8.3223, 2.354, 4.5039], [-11.1014, 0.7681, 1.289], [-5.563, 2.4324, 5.1445], [-8.3144, 3.8541, 1.9095], [-8.3227, -3.8146, -1.8778], [-11.0648, 3.8083, 1.2727], [-5.5574, 5.4447, 5.1], [-8.3184, 6.9429, 1.903], [-8.3223, -0.7728, -1.8979], [-11.1482, 6.9219, 1.3111], [-5.5323, -0.7635, -1.2275]]}}}, "along b": {"the hops in one period of r²SCAN's route, each in some orientation and sense": [9, 7, 2, 7, 9, 9, 7, 2, 7, 9], "limiting hop": {"r²SCAN": 9, "PBEsol": 8, "RPBE": 8}, "migration barrier, eV": {"r²SCAN": 2.68, "PBEsol": 2.68, "RPBE": 2.37, "spread": "0.31 eV, or 12% of their mean size"}, "form 1 isn't on this route, whose barrier from its own lowest form is, in eV": {"r²SCAN": 2.6, "PBEsol": 2.62, "RPBE": 2.36}, "activation energy, with its formation, eV": {"r²SCAN": 7.28, "PBEsol": 7.43, "RPBE": 6.55, "spread": "0.88 eV, or 12% of their mean size"}, "r²SCAN migration volume": 8.7, "rates": {"r²SCAN unstable mode, i THz": 2.6, "r²SCAN Vineyard prefactor from form 1, in the fixed cell, THz": 0.75, "prefactor with thermal expansion, as used, THz": 29.0, "prefactor in a method with another limiting hop or lowest form, from r²SCAN's vibrations of those, with thermal expansion, as used, THz": {"PBEsol": 3200.0, "RPBE": 3200.0}, "log10 of the passages over one such saddle each way, per second, over the number of defects in the lowest form": {"100 °C": {"r²SCAN": -22.7, "PBEsol": -20.7, "RPBE": -16.6, "spread": 6.1}, "300 °C": {"r²SCAN": -10.1, "PBEsol": -8.1, "RPBE": -5.4, "spread": 4.7}, "400 °C": {"r²SCAN": -6.6, "PBEsol": -4.6, "RPBE": -2.3, "spread": 4.3}}}, "log10 of the defect's own diffusion coefficient at 300 °C, in cm²/s": {"r²SCAN": -24.6, "PBEsol": -24.3, "RPBE": -21.6}, "limiting saddle, in r²SCAN": {"moving atoms": [{"element": "Rh", "off the straight line": 0.42, "neighbours": {"Si": "1 at 2.21, 1 at 2.23, 1 at 2.39, 1 at 2.45, 1 at 2.64", "Rh": "1 at 2.64"}, "Bader charge": -1.23, "Bader volume": 19.1}, {"element": "Si", "off the straight line": 0.42, "neighbours": {"Rh": "1 at 2.21, 1 at 2.23, 1 at 2.35, 1 at 2.53", "Si": "1 at 2.37, 1 at 2.59"}, "Bader charge": 0.98, "Bader volume": 10.9}], "structure": {"elements, in order": "Si49Rh46", "positions": [[-1.8007, -2.4935, 5.923], [-3.8221, -0.6497, 0.2424], [-4.9072, -2.1044, 3.8863], [-0.8522, -0.6051, 2.933], [-1.7082, 6.9792, 5.8666], [-3.7944, -0.8153, 6.7494], [-4.5287, 6.9233, 3.5683], [-0.997, -0.8094, 9.1913], [-1.729, 0.7235, 5.9832], [-3.7751, 2.3411, 0.383], [-4.5296, 0.802, 3.5487], [-1.0077, 2.3572, 2.8411], [-1.7106, 0.7874, -0.3619], [-3.8222, 2.2128, 6.6902], [-4.5224, -8.5119, 3.5473], [-0.9726, 2.2569, 9.2237], [-1.7441, 3.8176, 6.0509], [-3.7884, -3.8788, 6.7127], [-4.5215, 3.8833, 3.5533], [-1.0289, -3.8621, 9.2291], [-1.7761, -5.3091, 5.9648], [-3.7936, 5.3174, 6.9248], [-4.4898, -5.5581, 3.5837], [-1.0102, -3.9232, 2.8293], [-7.3115, 3.8465, -0.3442], [-9.3297, -3.8689, 0.3628], [-10.0603, 3.8624, -2.8125], [-6.5369, -3.811, 2.8163], [-7.2801, -2.2975, 5.9738], [-9.3194, -0.8276, 0.3895], [-10.0563, -2.3169, 3.577], [-6.577, -0.8866, 2.7181], [-7.3054, 0.7207, -0.3452], [-9.3426, -6.9054, 0.3763], [-10.0137, 0.7889, -2.7556], [-6.5727, -6.9597, 2.8731], [-7.3551, 0.8542, 6.0588], [-9.3248, 2.2997, 0.3911], [-10.0462, 0.7846, 3.5551], [-6.5734, 2.322, 2.8225], [-7.2796, -5.3683, -0.3277], [-9.3398, 5.4073, 0.3666], [-10.0581, 3.8717, 3.542], [-6.5645, 5.4122, 2.8274], [-7.2396, -2.3474, -0.296], [-9.3208, -0.7519, 6.7416], [-10.0795, -2.3576, -2.8204], [-6.5851, 8.4704, 2.8147], [-2.5188, -1.8483, 1.7811], [-2.7901, -0.8336, 4.4379], [-0.006, -0.8291, 5.1196], [-2.786, -2.3223, 8.3018], [-2.7858, 8.5344, 4.4409], [-5.5564, -2.3372, 7.6395], [0.0034, -0.738, 11.4786], [-2.7224, 0.7254, 1.9159], [-2.7847, 2.3001, 4.4701], [-5.5147, 0.7517, 1.3175], [-0.001, 2.3214, 5.1073], [-2.7434, 0.6998, 8.2431], [-2.7652, -6.9999, 4.5128], [-5.5466, 0.7997, 7.7366], [-0.0026, -6.9186, 5.0807], [-2.7712, 3.8729, 1.923], [-2.7728, 5.358, 4.5674], [-5.5375, 3.8559, 1.3071], [-0.0059, 5.3996, 5.1053], [-2.7382, 3.5397, 8.2825], [-3.3337, -3.4496, 3.1011], [-5.5304, -5.4379, 1.3411], [-0.022, -3.8937, 5.0993], [-8.2962, -5.3957, 1.9177], [-8.3239, -3.8753, 4.488], [-11.0827, -5.3896, 1.2908], [-5.5412, -4.0144, 5.0941], [-8.2742, -2.384, 1.9225], [-8.3179, -0.7199, 4.4683], [-11.0913, -2.357, 1.2765], [-5.5819, -0.4899, 5.2637], [-8.3153, -8.4722, 1.9174], [-8.3181, 2.2981, -1.8721], [-11.0578, 0.8445, -5.0868], [-5.5561, 2.2455, -1.2451], [-8.289, 0.7436, 1.8997], [-8.3244, 2.3702, 4.4816], [-11.0591, 0.7223, 1.287], [-5.5639, 2.3814, 5.0885], [-8.3054, 3.8741, 1.9006], [-8.298, -3.8613, -1.9025], [-11.0717, 3.84, 1.2899], [-5.5201, 5.4131, 5.1836], [-8.3473, 6.9586, 1.8865], [-8.3252, -0.8333, -1.8905], [-11.1965, 7.0232, 1.3212], [-5.5733, -0.8089, -1.2655]]}}}, "along c": {"the hops in one period of r²SCAN's route, each in some orientation and sense": [10, 2, 10, 4, 13, 1, 9, 7, 2, 7, 9, 1, 13, 4], "limiting hop": {"r²SCAN": 10, "PBEsol": 13, "RPBE": 13}, "energies and rates": "the same as along a", "log10 of the defect's own diffusion coefficient at 300 °C, in cm²/s": {"r²SCAN": -26.0, "PBEsol": -26.4, "RPBE": -23.8}}}, "for reference, copper's vacancy, calculated alike": {"migration barrier, eV": {"r²SCAN": 0.81, "PBEsol": 0.82, "RPBE": 0.69}, "activation energy, with its formation, eV": {"r²SCAN": 1.96, "PBEsol": 2.07, "RPBE": 1.68}}, "doubts": ["Some of these results are doubtful; see the notes after them."], "notes_on_the_results": {"doubts": ["The potential's search left paths untried or unsettled that might be lower."]}, "run_times": ["r²SCAN relaxation of the crystal, and its stresses in each functional, in our DFT code (8 atoms): 112 s on 16 vCPUs (AMD EPYC).", "r²SCAN relaxation in our DFT code (96 atoms): 14 s on 16 vCPUs (AMD EPYC).", "r²SCAN single point, with a search for lower electronic states, in our DFT code (96 atoms): 958 s on 16 vCPUs (AMD EPYC).", "PBEsol single point, with a search for lower electronic states, in our DFT code, 26 runs (95 to 96 atoms): 12 to 21 s each on one H200.", "RPBE single point, with a search for lower electronic states, in our DFT code, 27 runs (95 to 96 atoms): 12 to 30 s each on one H200.", "r²SCAN vibrations in our DFT code, 6 runs (95 to 96 atoms): 21 to 876 s each on one H200.", "search for forms and paths on a learned potential (95 atoms): 6,078 s on 16 vCPUs (Intel Xeon).", "r²SCAN single points on proposed structures in our DFT code, 8 runs (95 atoms): 109 to 290 s each on 16 vCPUs (AMD EPYC).", "r²SCAN relaxation in our DFT code, 19 runs (95 atoms): 9 to 18 s each on one H200.", "r²SCAN climbing-image elastic band in our DFT code, 24 runs (95 atoms): 25 to 65 s each on one H200.", "r²SCAN climbing-image elastic band in our DFT code (95 atoms): 46 s on one H100.", "r²SCAN single point, with a search for lower electronic states, in our DFT code, 25 runs (95 atoms): 21 to 63 s each on one H200.", "PBEsol single point, with a search for lower electronic states, in our DFT code (95 atoms): 14 s on one H100.", "r²SCAN single point, with a search for lower electronic states, in our DFT code (95 atoms): 46 s on one H100.", "r²SCAN vibrations in our DFT code (95 atoms): 957 s on one H100."]}